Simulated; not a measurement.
{"formula": "VWP4", "space_group": "Cm", "property": "magnetic ground state among collinear orders", "method": {"name": "r²SCAN", "program": "dft", "known_error": "On metals of V to Ni other than oxides and halides in our tests, it told rightly whether a magnet has a net moment or is an antiferromagnet in 82 of 96, made strong magnets' net moments 14% too large on average, and gave moments to 13 of 22 that have no magnetic order. Its competing phases and elements may have used any of our builds. Put on one zero, their energies agreed within 0.13 meV per atom in nine of ten, but about one magnetic run in fifty ended in another state."}, "notes": ["The moments are spins alone, and a site's is that within a sphere whose radius is about 0.4 of its atom's shortest bond.", "A label such as P4 counts that element's sites, in the structure's order.", "The values with spin–orbit coupling rest on a further run, with no atom moved and the spins started along c. All the others leave it out.", "The polarisation is averaged over about 0.1 eV.", "Moments that are too large can reverse the polarisation's sign, as they do in iron.", "In our tests r²SCAN made most magnetic metals' net moments too large, a few by over half. A weak moment can be several times too large, and even a large one may not be real."], "caution": "Some of these results are doubtful; see the notes after them.", "values": {"magnetic_order": "ferromagnetic", "kind_of_order_is_decided_in_this_method": true, "net_moment_μB_per_formula_unit": 0.58, "magnetisation_T": 0.079, "site_moments_μB": {"V": 0.44, "W": 0.11, "P4": -0.03}, "spin_polarisation_at_fermi_level_percent": 6, "with_spin_orbit": {"sizes_of_spin_moments_μB": {"V": 0.44}, "net_spin_moment_μB_per_formula_unit": 0.58}, "without_it_on_the_same_k_points": {"sizes_of_spin_moments_μB": {"V": 0.44}, "net_spin_moment_μB_per_formula_unit": 0.59}, "list_of_orders": [{"order": "parallel spins", "energy_meV_per_magnetic_atom": 0}, {"order": "spins opposed in all of the V–V pairs at 4.53 Å and none at 6.59 Å (0.3 μB on V)", "energy_meV_per_magnetic_atom": 6.7}, {"order": "spins opposed in none of the V–V pairs at 4.53 Å and all at 6.59 Å", "energy_meV_per_magnetic_atom": 6.8}, {"order": "spins opposed in all of the V–V pairs at 4.53 Å and half at 6.59 Å (0.3 μB on V)", "energy_meV_per_magnetic_atom": 8.4}]}, "structure": {"cell": {"a": 8.482, "b": 3.166, "c": 7.292, "beta": 119.2}, "sites": [["V", "2a", 0, 0, 0], ["W", "2a", 0.3172, 0, 0.4045], ["P", "2a", 0.0211, 0, 0.6812], ["P", "2a", 0.302, 0, 0.7369], ["P", "2a", 0.5572, 0, 0.2954], ["P", "2a", 0.7567, 0, 0.101]], "relaxed_in": "r²SCAN", "starting_structure": "a guess, made by putting other elements into another crystal's structure, and relaxing or resizing it with learned potentials"}, "ground_state": {"method": "r²SCAN", "program": "dft", "energy_above_hull_meV_per_atom": 10}, "notes_on_the_results": {"notes": ["By their coarse meshes of k-points, the list's energies can be several meV off.", "DFT often gives a metal weak moments that the real one lacks, so this one's may not be real.", "This is the lowest state found from ten collinear starts. The list's distances and energies, per V, are from rougher runs with fewer k-points, on the structure relaxed from parallel spins. With the two compared states relaxed and with the full k-points, the best other state (spins opposed in none of the pairs at 4.53 Å and all at 6.59 Å) lies 5.2 meV per V higher. The list leaves out further states, from +9.2 up."]}}